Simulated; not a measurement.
{"series": "Pairs of Ge on a site of Al with a defect on a site of Al in wurtzite AlN, at the charge +1", "what_changes": "the partner", "about": "These values are gathered from the members' own records, and the series may have further members that aren't given here. A pair of members is compared in the methods that have both. The methods disagree on it if two put it in opposite orders, each by more than any stated margin, and it's otherwise too close to tell if one is within that margin. Signs are counted likewise. A percentage is null where the mean size is within the margin. Agreement between methods doesn't show that they're right.", "quantities": [{"quantity": "the relaxation volume with the Fermi level tied to the conduction band's edge, in Å³", "methods_and_checks": ["Plane-wave PAW DFT, from supercells' stresses, with each method on its own lattice. Against measurements, and as a share of their mean size, HSE06 missed the volumes of 12 dopants in Si, Ge, GaAs and diamond by 20% on average, the pressure shifts of 16 levels in Si, Ge, GaAs and InP by 19%, and the traceless dipoles of 6 defects in Si and diamond by 26%, with every clear sign right. Most of those levels' shifts are largely the band's own. No other host was checked, and so no oxide or nitride."], "members": [{"member": "B on a site of Al", "HSE06": -2.8, "DD-r²SCAN": -2.6, "r²SCAN": -2.5}, {"member": "Be on a site of Al", "HSE06": 5.6, "DD-r²SCAN": 5.7, "r²SCAN": 5.4}, {"member": "Ca on a site of Al", "HSE06": 19.5, "DD-r²SCAN": 19.4, "r²SCAN": 19.4}, {"member": "Li on a site of Al", "HSE06": 11.8, "DD-r²SCAN": 11.8, "r²SCAN": 11.2}, {"member": "Mg on a site of Al", "HSE06": 12.8, "DD-r²SCAN": 12.8, "HSEsol": 12.3}, {"member": "Sc on a site of Al", "HSE06": 14.5, "DD-r²SCAN": 14.5, "r²SCAN": 14.5}, {"member": "Ti on a site of Al", "HSE06": 12.2, "DD-r²SCAN": 12.3, "r²SCAN": 12.2}, {"member": "Zn on a site of Al", "HSE06": 11.6, "DD-r²SCAN": 11.6, "r²SCAN": 10.7}], "agreement": {"margin": 0.7, "all methods": {"on_each_member's_sign": {"agree": 8, "disagree": 0}, "on_each_pair's_order": {"agree": 24, "disagree": 0, "too_close_to_tell": 4}}, "DD-r²SCAN against HSE06": {"on_each_member's_sign": {"agree": 8, "disagree": 0}, "on_each_pair's_order": {"agree": 24, "disagree": 0, "too_close_to_tell": 4}, "mean_difference": 0.0375, "mean_absolute_difference_as_percent_of_the_mean_size": 0.6, "mean_absolute_difference_in_changes_between_members_as_percent_of_their_mean_size": 1.4}, "r²SCAN against HSE06": {"on_each_member's_sign": {"agree": 7, "disagree": 0}, "on_each_pair's_order": {"agree": 18, "disagree": 0, "too_close_to_tell": 3}, "mean_difference": -0.214, "mean_absolute_difference_as_percent_of_the_mean_size": 2.7, "mean_absolute_difference_in_changes_between_members_as_percent_of_their_mean_size": 5.9}}}]}